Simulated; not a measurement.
{"formula": "NaMg4Os2H13", "space_group": "P6_3/mmc", "property": "effective masses", "method": {"name": "r²SCAN without spin–orbit coupling or phonons, as the bare bands' conductivity masses, averaged over each edge's carriers at 300 K", "program": "The DFT code and BoltzTraP2 26.3.1"}, "notes": ["A carrier's mass is the harmonic mean over directions.", "The distance to the next band is the least at one k-point, among the states within 0.1 eV of the edge.", "Spin–orbit coupling on its heavy atoms can change the masses markedly.", "Values are capped at 50 mₑ. A heavier mass is only rough, and the interpolation's noise can make it far too light.", "The remaining notes are on the crystal's structure and ground state.", "The gap in r²SCAN is typically 20 to 30% too narrow, by our tests.", "With spin–orbit coupling a gap in r²SCAN is usually too narrow, so it needn't be nearer the real one than the gap without."], "caution": "Some of these results are doubtful; see the notes after them.", "structure": {"cell": {"a": 4.679, "c": 19.351}, "sites": [["Na", "2c", "1/3", "2/3", 0.25], ["Mg", "4e", 0, 0, 0.1445], ["Mg", "4f", "1/3", "2/3", 0.5494], ["Os", "4f", "1/3", "2/3", 0.0991], ["H", "2b", 0, 0, 0.25], ["H", "12k", 0.164, 0.328, 0.0489], ["H", "12k", 0.4984, 0.9968, 0.6512]], "relaxed_in": "r²SCAN", "starting_structure": "a guess, made by putting other elements into another crystal's structure, and relaxing or resizing it with learned potentials"}, "values": {"electron_mass_mₑ": 0.95, "electron_masses_by_direction_mₑ": {"in the ab plane": 0.94, "along c": 0.96}, "electron_density_of_states_mass_mₑ": 2.1, "effective_density_of_conduction_states_at_300_K_per_cm3": 7.9e+19, "conduction_bottom_at": "M", "distance_to_the_next_conduction_band_eV": 0.0, "hole_mass_mₑ": 11, "hole_masses_by_direction_mₑ": {"in the ab plane": 7.7, "along c": "over 50"}, "hole_density_of_states_mass_mₑ": 17, "effective_density_of_valence_states_at_300_K_per_cm3": 1.7e+21, "valence_top_at": "M", "distance_to_the_next_valence_band_eV": 0.0}, "ground_state": {"method": "r²SCAN", "program": "dft", "energy_above_hull_meV_per_atom": 0, "magnetic_order": "none"}, "notes_on_the_results": {"notes": ["Holes, whose edge lies at M: 7.66 mₑ in the ab plane and 86 along c, with a harmonic mean of 11.0. Their density-of-states mass, with all bands and valleys, is 16.7 mₑ. At the edge's own wavevector, the next band lies 0.03 eV lower. Among the states within 0.1 eV of the edge, that vertical distance falls to zero."], "on_the_method": {"known_error": "We have no test on bands as narrow as its holes', whose masses depend strongly on the functional, and whose real carriers often hop as small polarons."}}, "run_times": {"this_property": ["r²SCAN single point with band energies, 6 runs (40 atoms, 50 k-points): from 4 s (bands at 24 k-points) to 23 s (bands at 320 k-points) on 16 vCPUs, summing to 60 s.", "BoltzTraP2, band interpolation and Boltzmann transport (40 atoms, 11 bands, 222 irreducible k-points): 20 s on 4 vCPUs (AMD EPYC).", "Together these used 17 vCPU-minutes."]}}